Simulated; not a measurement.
{"film": "amorphous In–Ga–Zn oxide (In:Ga:Zn = 3:1:2)", "defect": "one added O", "series": "Added O atoms in amorphous In–Ga–Zn oxide (In:Ga:Zn = 3:1:2), from site to site", "method": "Plane-wave PAW DFT in our DFT code, at the one k-point (¼, ¼, ¼) and at the film's own fixed lattice. r²SCAN found the structures, with the middle of a smooth cutoff at 330 eV in the searches and then at 540 eV. HSE06, DD-PBE0 and HISS are single points at those structures, at 510 eV. DD-PBE0 has 1/ε∞ = 0.26 of exact exchange, by the film's calculated ε∞, and HISS is a double range-separated hybrid. An even number of electrons was relaxed without spin, and then tested for a lower magnetic state in r²SCAN, but in the hybrids only at a peroxide's saddles with a narrow gap. \"HSE06, relaxed\" is no single point, but has each structure converged again in HSE06. At each charge DFT relaxed starting structures about the site. Where a first round of those gave a form of the wanted sort, with an even number of electrons, a learned potential proposed more. The lowest form of that sort was taken, which needn't be the lowest in the cell. Where hops were searched, it then settled, step by step, into any lower minimum that it reaches with its charge kept, either over less than 0.2 eV or, if that minimum is no hop away, by a way no higher than its lowest hop. The film wasn't annealed about it. At −2 the added O is an oxide ion like the rest, and is taken to be the one that is left over when all O are matched to the perfect film's sites by the least movement. At 0 two O are bonded, as a peroxide. The first starts lay within about 3.5 Å of the chosen O, and were followed wherever they relaxed to. The charge −1, which has one hole within 4.2 Å of the added O, was searched from their forms. A single hole counts as trapped if two atoms have at least 0.45 of its spin in r²SCAN, by Hirshfeld's moments. r²SCAN tends to spread a hole, and to distort the film too little about it. It may find none where a hybrid would, and the hybrids' single points may bind one too weakly. That, or a missed form, would make the correlation energy U too low. So a hole was also relaxed in HSE06 directly, with the metals pushed back from one O near the defect, and the spin set there. It began from r²SCAN's lowest minimum, or from the form with no hole, and r²SCAN's starts may include its result. In \"HSE06, relaxed\", levels and comparisons between sites take the lower of the two forms, unless that hole went over 4.2 Å away. Where it's over 0.1 eV the lower, those comparisons leave out the other methods' values that involve this charge, as a film's means always do. They leave out those values in every method where HSE06's hole didn't stay at the defect, and r²SCAN's lies over 0.2 eV above one that spread or went elsewhere. A hop moves the defect by over 1.5 Å, or changes which anions are bonded to each other. It keeps its charge all the way, and in r²SCAN has a barrier back of at least 0.15 eV. Ways on which the charge leaves for a band weren't aimed at, and don't count. An oxide ion often moves by pushing on the next, so any O within 3 Å of it may make that move. But where the spare's own place moves no more than 1.5 Å, it's called a rearrangement, and isn't ranked among the ion's hops. A peroxide's paths were searched without spin, so a lower one on which its two holes part would be missed. A hop's barrier is r²SCAN's highest saddle over the start, with no zero-point energy or correction for images. Where it has several, those within 0.1 eV of that one were tested too, and some lower ones, as where its prefactor is large. So was every saddle at which a peroxide's bond is over 1.6 Å long, or shared with a third O, as the hybrids raise those. Its rate adds the waiting time over any of them that lengthens the wait by a quarter or more in some method. An untested one may still be the slowest. A rate is along that one way, and counts no time in any minimum but the start. A hop's end may fall further. A single hop may be undone, so these aren't the activation energies of diffusion. Climbing-image nudged elastic bands (NEBs) ran towards the likeliest neighbouring minima. A saddle was sought at each hump, and any that converged was relaxed down both sides, until saddles, or NEBs with no hump, joined the two ends, or a few rounds had run. The lowest hops found are given, with each sort of end in turn. Rates are from harmonic transition-state theory with quantum modes and no thermal expansion, times Skodje and Truhlar's tunnelling factor for a parabolic barrier. A prefactor is one saddle's rate divided by exp(−barrier/kT), so it includes the zero-point energy, which the barrier leaves out. Every method's rate has r²SCAN's prefactor, in which any other mode within 15 cm⁻¹ of zero counts as 15. The modes are the whole cell's, at the lower cutoff. Structures and charges are r²SCAN's. A way that was still unjoined after a few rounds of NEBs was dropped, unless those put it under every joined hop, in which case more were run. In, Ga and Zn count as bonded to O, F or N within 2.65, 2.35 and 2.5 Å, and to Cl within 0.35 more. Two anions are bonded within 2.1 Å, or 2.3 with Cl. A metal's count of O leaves out an added O₂. Its bond to O is broken or made if it passes that length by 0.15 Å on both sides.", "film's_making": "The film is modelled by 7 cubic, periodic and stoichiometric cells of 168 atoms, with no surface and no hydrogen of their own. A learned potential cooled each from a melt, at 10 K/ps from 1,900 to 700 K, at no pressure. 1 more of this film's cells was dropped for beginning to crystallise. r²SCAN relaxed the cells to zero pressure, though a cube keeps a shear stress of about 1 GPa, and aged them: it put a vacancy (neutral, and +2) or a proton at each O, or a hydride beside each metal atom, relaxed, undid that and relaxed again, and kept any form that was over 0.04 eV lower with no O–O or metal–metal bond. A wider search can still find lower ones. A sputtered or ALD film isn't made so, and its structure may differ.", "known_errors": "At 14 sites of seven such defects in two compositions, r²SCAN's search was repeated with about twice the starts and paths. Two, of F and Cl in an O's place, found lower starts and hadn't ended. Of the others' 14 lowest barriers, eight stayed within 0.05 eV, and six fell, by 3 to 23%, so a lower hop is often missed. Converged again in cells four times as large, in r²SCAN at the lower cutoff, 13 barriers moved by 0.06 eV (root mean square; 4% of their mean), and one of them by about 20%. Another, which moves 26 atoms, didn't converge there. At the same structures, 94 r²SCAN barriers, none of them O₂'s, differed in VASP by 0.05 eV (root mean square; 4% of their mean), and the oxide ion's by 9%. Against the RPA at the same structures, 131 barriers of F, Cl, N₂ and the oxide ion differed by 8% in r²SCAN, 4% in HSE06, 5% in DD-PBE0 and 14% in HISS (root mean squares, over their mean of 1.3 eV). But 31 of a peroxide were on average 5% under the RPA's in r²SCAN, and 28% over it in HSE06, 33% in DD-PBE0 and 55% in HISS. These defects' prefactors weren't tested, and nor was the harmonic approximation.", "lab_check": "We know of no measured barrier or rate that is surely this defect's, so these values are unchecked.", "cell": {"atoms": "In36 Ga12 Zn24 O96", "side_Å": 12.93, "film's_density_g/cm³": 6.19}, "site": "cell 4, site 139, an O that was chosen at random, apart from its cell's others", "charges": [{"charge": "−2", "start": {"it_is": "an oxide ion", "its_anions": [{"atom": "O", "its_metals_(and_how_many_O_each_has)": "Ga at 1.90 Å (5 O), Ga at 1.92 Å (5 O), Zn at 1.96 Å (5 O)", "Bader_charge_e": -1.33}]}, "other_charges'_lowest_forms,_with_electrons_at_the_conduction_edge": {"0": {"away_Å": 5.8, "over_this_start,_with_that_move_but_no_barrier_eV": {"r²SCAN": 0.91, "HSE06": 1.14, "DD-PBE0": 1.82, "HISS": 1.87, "HSE06, relaxed": 1.26}}, "−1": {"away_Å": 0.2, "over_this_start,_with_that_move_but_no_barrier_eV": {"r²SCAN": 0.8, "HSE06": 1.37, "DD-PBE0": 1.75, "HISS": 1.97, "HSE06, relaxed": 1.3}}}, "search": "22 relaxations at neighbouring places, 26 NEBs and 22 saddles, some of which may be the same", "hops": [{"hop": "the spare oxide ion moves on", "the_spare's_place_moves,_whichever_O_takes_it,_by_Å": 3.46, "saddles_on_the_way": 6, "film's_change": {"furthest_move": "O by 2.34 Å", "move_over_0.5_Å": "7 O, 2 Zn and 1 In", "bonds_broken": "1 In–O, 2 Ga–O and 5 Zn–O", "bonds_made": "2 In–O, 2 Ga–O and 7 Zn–O"}, "saddle": {"its_unstable_mode_moves_most": "O", "moving_O's_metals": "Ga at 1.91 Å (5 O), Zn at 1.92 Å (4 O), Zn at 2.10 Å (5 O), Zn at 2.34 Å (5 O)", "atoms_within_3.5_Å_of_the_moving_O_xyz": "O 0.00 0.00 0.00; Ga 1.25 0.26 1.42; Zn 0.01 0.87 -1.71; Zn -1.21 -1.33 1.09; Zn -1.23 1.77 0.91; Zn 1.99 -1.27 -1.02; O 0.77 2.10 1.27; O -1.92 0.15 2.07; O 0.49 -0.83 2.68; O 1.14 -0.48 -2.57; O -0.38 -2.84 0.35; O 2.79 -0.49 0.78; O -2.81 -1.34 -0.36; O -2.35 2.10 -0.75; Zn -2.87 0.27 -1.51; Zn 1.45 2.93 -0.38; O -1.52 0.45 -2.91; O 0.10 2.89 -1.88", "imaginary_wavenumber_cm⁻¹": 111}, "end": {"it_is": "an oxide ion", "its_anions": [{"atom": "O", "its_metals_(and_how_many_O_each_has)": "Ga at 1.90 Å (5 O), Zn at 1.95 Å (4 O), Zn at 2.01 Å (4 O), Zn at 2.15 Å (5 O)", "Bader_charge_e": -1.3}]}, "end_over_the_start_eV": {"r²SCAN": -0.08, "HSE06": -0.03, "DD-PBE0": -0.04, "HISS": -0.03, "HSE06, relaxed": 0.0}, "barrier_eV": {"r²SCAN": 0.29, "HSE06, relaxed": 0.3}, "barrier's_range_across_methods": {"eV": 0.05, "percent_of_their_mean": 17}, "zero-point_change_eV": 0.01, "other_saddles_that_slow_it": [{"over_r²SCAN's_highest_eV": {"r²SCAN": 0.0, "HSE06": 0.0, "DD-PBE0": 0.0, "HISS": -0.02}, "imaginary_wavenumber_cm⁻¹": 52, "zero-point_change_eV": 0.03, "prefactor_THz": {"100 °C": 4.8, "250 °C": 5.8, "400 °C": 6.3}}, {"over_r²SCAN's_highest_eV": {"r²SCAN": -0.01, "HSE06": 0.04, "DD-PBE0": 0.04, "HISS": 0.05}, "imaginary_wavenumber_cm⁻¹": 34, "zero-point_change_eV": 0.02, "prefactor_THz": {"100 °C": 4.1, "250 °C": 4.8, "400 °C": 5.2}}, {"over_r²SCAN's_highest_eV": {"r²SCAN": -0.03, "HSE06": 0.07, "DD-PBE0": 0.07, "HISS": 0.17}, "imaginary_wavenumber_cm⁻¹": 49, "zero-point_change_eV": -0.01, "prefactor_THz": {"100 °C": 6.6, "250 °C": 6.5, "400 °C": 6.5}}, {"over_r²SCAN's_highest_eV": {"r²SCAN": -0.03, "HSE06": 0.08, "DD-PBE0": 0.09, "HISS": 0.25}, "imaginary_wavenumber_cm⁻¹": 50, "zero-point_change_eV": -0.04, "prefactor_THz": {"100 °C": 12.0, "250 °C": 10.0, "400 °C": 9.6}}, {"over_r²SCAN's_highest_eV": {"r²SCAN": -0.08, "HSE06": 0.0, "DD-PBE0": 0.01, "HISS": 0.16}, "imaginary_wavenumber_cm⁻¹": 105, "zero-point_change_eV": -0.05, "prefactor_THz": {"100 °C": 30.0, "250 °C": 25.0, "400 °C": 23.0}}], "rates": {"100 °C": {"prefactor_THz": 11.0, "log10_of_the_rate_per_second": {"r²SCAN": 8.4, "HSE06": 7.5, "DD-PBE0": 7.6, "HISS": 6.3, "HSE06, relaxed": 7.4}, "range_in_decades": 2.1}, "250 °C": {"prefactor_THz": 12.0, "log10_of_the_rate_per_second": {"r²SCAN": 9.5, "HSE06": 8.9, "DD-PBE0": 8.9, "HISS": 8.1, "HSE06, relaxed": 8.8}, "range_in_decades": 1.4}, "400 °C": {"prefactor_THz": 13.0, "log10_of_the_rate_per_second": {"r²SCAN": 10.1, "HSE06": 9.6, "DD-PBE0": 9.6, "HISS": 9.1, "HSE06, relaxed": 9.6}, "range_in_decades": 1.0}}, "notes": ["Its rates count the other saddles given too, while the barrier and the prefactor beside them are those of r²SCAN's highest alone. A height over it is from single points at both saddles, as the search left them, with spin tested only at a narrow gap. Relaxed HSE06 takes HSE06's."]}, {"hop": "the spare oxide ion moves on", "the_spare's_place_moves,_whichever_O_takes_it,_by_Å": 4.52, "saddles_on_the_way": 1, "film's_change": {"furthest_move": "O by 2.09 Å", "move_over_0.5_Å": "6 O and 2 In", "bonds_broken": "3 In–O, 4 Ga–O and 2 Zn–O", "bonds_made": "3 In–O, 2 Ga–O and 2 Zn–O"}, "saddle": {"its_unstable_mode_moves_most": "O", "moving_O's_metals": "Zn at 1.93 Å (5 O), Zn at 1.98 Å (5 O), Ga at 2.26 Å (5 O), Ga at 2.28 Å (5 O)", "atoms_within_3.5_Å_of_the_moving_O_xyz": "O 0.00 0.00 0.00; Zn -0.87 -1.52 -0.80; Zn 0.02 -0.55 1.91; Ga 1.85 -1.29 -0.07; Ga -1.92 0.97 -0.75; O 1.07 -1.51 -1.89; O 1.97 -0.78 1.77; O -1.85 1.89 0.84; O -1.03 -2.35 1.09; O -0.87 1.96 -1.90; Ga 0.91 2.15 -1.70; O -2.39 -0.62 -1.71; O 1.24 2.83 -0.06; O 0.87 1.57 2.69; O 2.12 0.95 -2.36; In -0.08 3.06 1.52", "imaginary_wavenumber_cm⁻¹": 172}, "end": {"it_is": "an oxide ion", "its_anions": [{"atom": "O", "its_metals_(and_how_many_O_each_has)": "Ga at 1.87 Å (4 O), Zn at 2.02 Å (5 O), Zn at 2.03 Å (5 O)", "Bader_charge_e": -1.28}]}, "end_over_the_start_eV": {"r²SCAN": 0.56, "HSE06": 0.55, "DD-PBE0": 0.55, "HISS": 0.49, "HSE06, relaxed": 0.55}, "barrier_eV": {"r²SCAN": 1.01, "HSE06": 0.99, "DD-PBE0": 0.99, "HISS": 0.94, "HSE06, relaxed": 1.03}, "barrier's_range_across_methods": {"eV": 0.09, "percent_of_their_mean": 9}, "zero-point_change_eV": 0.02, "rates": {"100 °C": {"prefactor_THz": 0.91, "log10_of_the_rate_per_second": {"r²SCAN": -1.7, "HSE06": -1.4, "DD-PBE0": -1.4, "HISS": -0.7, "HSE06, relaxed": -1.9}, "range_in_decades": 1.2}, "250 °C": {"prefactor_THz": 1.1, "log10_of_the_rate_per_second": {"r²SCAN": 2.3, "HSE06": 2.5, "DD-PBE0": 2.5, "HISS": 3.0, "HSE06, relaxed": 2.1}, "range_in_decades": 0.9}, "400 °C": {"prefactor_THz": 1.1, "log10_of_the_rate_per_second": {"r²SCAN": 4.5, "HSE06": 4.6, "DD-PBE0": 4.6, "HISS": 5.0, "HSE06, relaxed": 4.4}, "range_in_decades": 0.7}}}], "barriers_of_the_other_hops_that_were_found,_in_r²SCAN_at_the_lower_cutoff_eV": [1.15, 1.31, 1.32, 1.37], "notes": ["r²SCAN's search also met a minimum 0.36 eV under the start, with the defect 6.0 Å away and 10 of the atoms moved by over 0.5 Å."]}, {"charge": "0", "start": {"it_is": "a peroxide ion", "bonds": ["O–O at 1.500 Å"], "its_anions": [{"atom": "O", "its_metals_(and_how_many_O_each_has)": "Ga at 1.92 Å (4 O), Zn at 1.98 Å (4 O)", "Bader_charge_e": -0.73}, {"atom": "O", "its_metals_(and_how_many_O_each_has)": "Ga at 2.02 Å (5 O), Ga at 2.09 Å (5 O)", "Bader_charge_e": -0.71}]}, "other_charges'_lowest_forms,_with_electrons_at_the_conduction_edge": {"−1": {"away_Å": 5.6, "over_this_start,_with_that_move_but_no_barrier_eV": {"r²SCAN": -0.11, "HSE06": 0.23, "DD-PBE0": -0.07, "HISS": 0.1, "HSE06, relaxed": 0.04}}, "−2": {"away_Å": 5.8, "over_this_start,_with_that_move_but_no_barrier_eV": {"r²SCAN": -0.91, "HSE06": -1.14, "DD-PBE0": -1.82, "HISS": -1.87, "HSE06, relaxed": -1.26}}}, "search": "36 relaxations at neighbouring places, 13 NEBs and 14 saddles, some of which may be the same", "hops": [{"hop": "the peroxide moves whole", "saddles_on_the_way": 1, "film's_change": {"furthest_move": "O by 1.74 Å", "move_over_0.5_Å": "3 O", "bonds_broken": "1 In–O, 3 Ga–O and 2 Zn–O", "bonds_made": "1 In–O, 1 Ga–O and 1 Zn–O"}, "saddle": {"its_unstable_mode_moves_most": "O", "bonds": ["O–O at 1.518 Å"], "its_anions": [{"atom": "O", "its_metals_(and_how_many_O_each_has)": "Zn at 1.95 Å (4 O)", "Bader_charge_e": -0.7}, {"atom": "O", "its_metals_(and_how_many_O_each_has)": "Ga at 1.92 Å (4 O), Ga at 2.23 Å (5 O)", "Bader_charge_e": -0.77}], "moving_O's_metals": "Ga at 1.92 Å (4 O), Ga at 2.23 Å (5 O)", "atoms_within_3.5_Å_of_the_moving_O_xyz": "O 0.00 0.00 0.00; O -0.87 1.06 0.65; Ga 0.89 -0.29 1.68; Ga -0.07 0.90 -2.04; Zn -2.36 -0.17 0.87; Ga -0.98 -1.91 -1.35; O 0.87 2.21 -1.09; O -1.54 -0.33 -2.15; O 0.40 -2.04 1.81; O 2.63 0.04 1.16; O 0.76 -2.49 -1.31; Zn 2.40 1.68 0.01; O -2.25 -2.01 -0.01; Ga -0.47 3.26 -0.34; O 0.98 0.00 -3.25; O 0.53 0.39 3.35", "imaginary_wavenumber_cm⁻¹": 98}, "end": {"it_is": "a peroxide ion", "bonds": ["O–O at 1.486 Å"], "its_anions": [{"atom": "O", "its_metals_(and_how_many_O_each_has)": "Ga at 1.88 Å (4 O), Zn at 1.95 Å (4 O)", "Bader_charge_e": -0.77}, {"atom": "O", "its_metals_(and_how_many_O_each_has)": "Ga at 1.96 Å (5 O)", "Bader_charge_e": -0.68}]}, "end_over_the_start_eV": {"r²SCAN": 0.12, "HSE06": 0.1, "DD-PBE0": 0.1, "HISS": 0.1, "HSE06, relaxed": 0.09}, "barrier_eV": {"r²SCAN": 0.35, "HSE06, relaxed": 0.42}, "barrier's_range_across_methods": {"eV": 0.11, "percent_of_their_mean": 28}, "zero-point_change_eV": -0.04, "rates": {"100 °C": {"prefactor_THz": 54.0, "log10_of_the_rate_per_second": {"r²SCAN": 9.0, "HSE06": 8.4, "DD-PBE0": 8.4, "HISS": 7.5, "HSE06, relaxed": 8.0}, "range_in_decades": 1.5}, "250 °C": {"prefactor_THz": 49.0, "log10_of_the_rate_per_second": {"r²SCAN": 10.3, "HSE06": 9.9, "DD-PBE0": 9.9, "HISS": 9.3, "HSE06, relaxed": 9.6}, "range_in_decades": 1.1}, "400 °C": {"prefactor_THz": 47.0, "log10_of_the_rate_per_second": {"r²SCAN": 11.1, "HSE06": 10.7, "DD-PBE0": 10.7, "HISS": 10.2, "HSE06, relaxed": 10.5}, "range_in_decades": 0.8}}}], "barriers_of_the_other_hops_that_were_found,_in_r²SCAN_at_the_lower_cutoff_eV": [1.21, 1.48, 2.15, 2.21, 2.22], "notes": ["r²SCAN's search also met a minimum 0.12 eV under the start, with the defect 3.1 Å away and 3 of the atoms moved by over 0.5 Å.", "In r²SCAN, HSE06, DD-PBE0, HISS and relaxed HSE06, another charge's lowest form lies under the top of every hop that was found, so it may sooner change its charge in a film that has free electrons. Doing so in place may take more."]}], "note_on_the_runs": "A run of rough relaxations has up to four, with the time of all and the steps of the longest.", "run_times": ["rough r²SCAN relaxations of a search, in our DFT code, 15 runs (169 atoms): 273 to 1,668 s each on 4 vCPUs (AMD EPYC, AMD EPYC 9755, Intel Xeon).", "rough r²SCAN bands, with their saddles and descents, in our DFT code, 39 runs (169 atoms): 136 to 3,369 s each on 4 vCPUs (AMD EPYC, AMD EPYC 9755, Intel Xeon).", "r²SCAN saddle search and single point, in our DFT code, 3 runs (169 atoms): 239 to 917 s each on 8 vCPUs (AMD EPYC, Intel Xeon).", "single points in HSE06, DD-PBE0, HISS, with the search for lower states, in our DFT code, 6 runs (169 atoms): 39 to 45 s each on one H100.", "HSE06 saddle search and single point, in our DFT code, 3 runs (169 atoms): 31 to 41 s each on one H100.", "r²SCAN relaxation and single point, in our DFT code, 3 runs (169 atoms): 172 to 622 s each on 8 vCPUs (AMD EPYC, Intel Xeon).", "HSE06 relaxation and single point, in our DFT code, 3 runs (169 atoms): 23 to 26 s each on one H100.", "the whole cell's rough r²SCAN force constants, by finite differences, in our DFT code, 5 runs (169 atoms): 16,116 to 24,800 s each on 4 vCPUs (AMD EPYC, Intel Xeon).", "the whole cell's rough r²SCAN force constants, by finite differences, in our DFT code, 5 runs (169 atoms): 173 to 262 s each on one H100.", "single points in r²SCAN, HSE06, DD-PBE0, HISS, with the search for lower states, in our DFT code, 6 runs (169 atoms): 43 to 82 s each on one H100."]}